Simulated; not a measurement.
{"material": "I4/mcm Nb₅Si₃(100) on I4/mmm Cs₂HgO₂(001)", "family": "metals on semiconductors and insulators", "design": {"substrate": "Cs2HgO2", "film": "Nb5Si3", "fit": 1}, "method": "One abrupt interface between two stoichiometric slabs in vacuum, at 0 K, with the film strained to the substrate. Indices are on the axes of each space group's standard setting. Each crystal was relaxed beforehand in r²SCAN+rVV10 in VASP. The learned potential PET-MAD ranked its faces and endings, and with D3 chose the arrangement, and but for magnetic metals and some other magnets set the film's thinning and inner displacements and each slab's far face, which DFT holds as they are. r²SCAN+rVV10 in our DFT code (PAW, 480 eV, dipole correction) relaxed up to 6 Å on each side of the interface, and the same atoms of each slab alone, for up to three pairs of endings. The values are those of the pair with the highest work of separation less the cost of its two cuts, which is the potential's less what the bare slabs gain in DFT. Band edges are those of the unstrained bulk crystals in HSE06, plus any spin–orbit shift from r²SCAN in VASP, lined up by the atoms' potentials in each slab's middle, and followed to the interface along any field there.", "check_against_measurements": {"summary": "The barriers were compared with published measurements on 249 pairs, whatever face was measured and with a pair's two barriers related by its measured gap, and were 0.45 eV off for electrons and 0.53 for holes (root mean square), with the largest misses on wide gaps. Their differences between two substrates under one metal beat predicting none, though for electrons only narrowly without the gaps of over 5 eV, but those between two metals on one substrate didn't: they were 0.44 eV off against 0.38, though 70% of those measured at 0.2 eV or more had the right sign. The works were compared with those of 62 pairs, mostly from liquid drops on ceramics or glass and then raised by 28% (the median by which the solid metals' calculated surface energies exceed their liquids' measured surface tensions), and were 0.76 J/m² too high on average, most of all on nitrides, SiC and diamond, and their differences were worse than predicting none (1.04 against 0.54 J/m²). The dipole is unchecked. Where two metals' barriers were calculated to differ by 0.65 eV or more, the measured difference was typically a third of that, so a ranking of metals is the calculation's, and may not hold in real contacts. The 25 electron barriers that were calculated at 0.6 eV or less, with 1.5 eV or more for holes, were 0.5 eV too low on average. About a fifth of the library was added after this comparison: most of its magnets, ordered alloys and semimetals, every crystal of over 24 atoms, and those with Pr, Nd or a noble gas. Eleven electron barriers with those metals, seven of them Cr's, were then 0.77 eV off, or 0.43 without Cr on BN, which was 2.2 eV too low. Three more were stopped unfinished.", "properties": {"electron barrier": {"bar": "missed, with an error in a change of substrate of 0.63 eV, against a bar of 0.40 and 1.31 for predicting no change", "least_change_taken_as_resolved": "0.65 eV"}, "hole barrier": {"bar": "missed, with an error in a change of substrate of 0.80 eV, against a bar of 0.40 and 1.71 for predicting no change", "least_change_taken_as_resolved": "0.8 eV"}}, "failed": {"a barrier's change between two metals on one substrate": "an error of 0.44 eV, against a bar of 0.40 and 0.38 for predicting no change", "work of separation": "an error in a change of 1.04 J/m², against a bar of 0.45 and 0.54 for predicting no change"}}, "known_limit": "Against measurements of liquid metals on crystals with a gap, this method's works of separation did worse than predicting no change. They are those of ideal, clean faces, and can be many times the measured ones, above all on diamond, SiC and nitrides. Our DFT code often warns that a k-mesh, which is shifted off Γ, lacks the crystal's symmetry. For 107 bulk crystals with that warning, the HSE06 gaps were within 0.1 eV of VASP's. Its effect on the slabs is untested.", "warnings": ["Nothing tests how far the two crystals would react in time, or whether this interface could be grown. Other faces, endings or oxygen contents can give very different values."], "caution": "Some of these results are doubtful; see the notes after them.", "substrate": {"formula": "Cs2HgO2", "space_group": "I4/mmm", "lattice_lengths_A": [4.358, 4.358, 14.579], "face": "(001)", "cells_in_the_ending": 1, "outer_planes_before_relaxing": "Cs, O at 0.4 Å, Hg at 2.4 Å", "on_the_relaxed_bare_face": "each element's outermost atom lies at a depth of 0.0 Å for Cs, 0.5 Å for O and 2.4 Å for Hg", "hse06_gap_eV": 3.41, "r2scan_rvv10_gap_without_spin_orbit_coupling_eV": 2.44, "spin_orbit_coupling_included": true, "bare_ionisation_energy_eV": 3.5, "bare_electron_affinity_eV": 0.09}, "film": {"formula": "Nb5Si3", "space_group": "I4/mcm", "lattice_lengths_A": [10.031, 10.031, 5.051], "face": "(100)", "cells_in_the_ending": 1, "outer_planes_before_relaxing": "Nb₂, Nb₂Si₂ at 0.8 Å, Nb₂ at 1.5 Å, Si₂ at 2.4 Å", "on_the_relaxed_bare_face": "each element's outermost atom lies at a depth of 0.0 Å for Nb and 0.5 Å for Si", "note": "The lattice lengths are the unstrained crystal's, and the bare levels the strained film's.", "bare_work_function_eV": 3.85}, "fit": "2 cells of Nb₅Si₃(100) on 5 of Cs₂HgO₂(001), with [001] along [2-10], in 94.9 Å² and 171 atoms; the film is strained by −2.9% and −3.5% in the plane and +2.0% along its normal", "values": {"electron_barrier_eV": 0.44, "hole_barrier_eV": 2.97, "work_of_separation_J_per_m2": 2.22, "shortest_distance_across_A": 1.81, "interface_dipole_eV": 3.31}, "standard_errors": {}, "definitions": {"electron_barrier_eV": "The substrate's conduction edge less the Fermi level.", "hole_barrier_eV": "The Fermi level less the substrate's valence edge.", "work_of_separation_J_per_m2": "The energy to part the interface into two relaxed slabs, with the film still strained.", "shortest_distance_across_A": "The shortest distance between an atom of the substrate and one of the film.", "interface_dipole_eV": "How far joining raises the film's levels against the substrate's, from where a common vacuum level puts them."}, "search": ["the learned potential PET-MAD, with D3's dispersion, relaxed 30 placings of 3 pairs of endings, and has a work of separation of 2.23 J/m² for this one", "Cs₂HgO₂ ends, before relaxing and in one cell of its face, in Cs, O at 0.4 Å, Hg at 2.4 Å", "Nb₅Si₃ ends, before relaxing and in one cell of its face, in Nb₂, Nb₂Si₂ at 0.8 Å, Nb₂ at 1.5 Å, Si₂ at 2.4 Å"], "other_endings": ["in the same DFT with Nb₅Si₃ ending in Nb₂, Si₂ at 0.5 Å, Nb₂ at 1.4 Å, Nb₂Si₂ at 2.2 Å, which ranks 0.43 J/m² behind: electron barrier 1.08 eV, hole barrier 2.33 eV, dipole +3.16 eV and work of separation 1.68 J/m², with a bare work function of 4.34 eV for Nb₅Si₃ and Nb–O nearest across (its joined cell's furthest atom, of O, moved 1.52 Å; less sure, for a rearranged joined cell and the start of a reaction or of mixing)"], "bonding": "shortest distance across 1.81 Å (Nb–O, the film's atom first); contacts within 1.17 times their covalent radii and 0.7 Å of both atoms' shortest: Nb–O 5.3 per nm² at 1.81–1.82 Å, Si–Cs 4.2 per nm² at 3.60–3.90 Å, Nb–Cs 4.2 per nm² at 3.61–4.48 Å", "structure": {"cell_A": [[4.358, 8.715, 0.0], [-8.715, 4.358, 0.0], [0.0, 0.0, 50.4]], "symbols": "Cs O Hg O Cs Cs O Hg O Cs Cs O Hg O Cs Cs O Hg O Cs Cs O Hg O Cs Cs O Hg O Cs Cs O Hg O Cs Cs O Hg O Cs Cs O Hg O Cs Cs O Hg O Cs Cs O Hg O Cs Cs O Hg O Cs Cs O Hg O Cs Cs O Hg O Cs Cs O Hg O Cs Si Si Nb Nb Nb Nb Si Si Nb Nb Nb Nb Si Si Nb Nb Si Si Nb Nb Nb Nb Si Si Nb Nb Nb Nb Si Si Nb Nb Si Si Nb Nb Nb Nb Si Si Nb Nb Nb Nb Si Si Nb Nb Si Si Nb Nb Nb Nb Si Si Nb Nb Nb Nb Si Si Nb Nb Si Si Nb Nb Nb Nb Si Si Nb Nb Nb Nb Si Si Nb Nb Si Si Nb Nb Nb Nb Si Si Nb Nb Nb Nb Si Si Nb Nb", "substrate_atoms": 75, "positions_from_the_learned_potential_A": [[-2.17, 6.54, 7.08], [0.01, 8.72, 7.64], [-4.35, 4.36, 9.6], [-4.36, 4.36, 11.57], [-2.18, 6.54, 11.98], [-4.36, 4.36, 14.48], [-2.18, 6.54, 14.89], [-2.18, 6.54, 16.88], [-2.18, 6.54, 18.86], [-0.0, 8.72, 19.27], [-2.18, 6.54, 21.77], [1.15, 8.52, 23.84], [-4.52, 3.9, 23.9], [-4.01, 4.04, 27.26], [-2.02, 6.07, 26.33], [-2.17, 10.9, 7.08], [-4.35, 4.37, 7.64], [-4.35, 8.72, 9.6], [-4.36, 8.72, 11.57], [-2.18, 10.89, 11.98], [-4.36, 8.72, 14.48], [-2.18, 10.89, 14.89], [-2.18, 10.89, 16.88], [-2.18, 10.89, 18.86], [-4.36, 4.36, 19.27], [-2.18, 10.89, 21.77], [-3.91, 4.55, 21.9], [-3.39, 8.69, 23.99], [-4.53, 8.57, 27.37], [-2.19, 11.31, 26.48], [-6.53, 6.54, 7.08], [-4.35, 8.72, 7.64], [-8.71, 4.36, 9.6], [-8.72, 4.36, 11.57], [-6.54, 6.54, 11.98], [-8.72, 4.36, 14.48], [-6.54, 6.54, 14.89], [-6.54, 6.54, 16.88], [-6.54, 6.54, 18.86], [-4.36, 8.72, 19.27], [-6.54, 6.54, 21.77], [-5.1, 8.73, 22.97], [0.15, 0.92, 23.99], [3.83, 8.55, 27.21], [-5.85, 6.21, 26.35], [2.18, 6.54, 7.08], [-8.71, 4.37, 7.64], [0.0, 4.36, 9.6], [0.0, 4.36, 11.57], [2.18, 6.54, 11.98], [0.0, 4.36, 14.48], [2.18, 6.54, 14.89], [2.18, 6.54, 16.88], [2.18, 6.54, 18.86], [4.36, 8.72, 19.27], [2.18, 6.54, 21.77], [-4.1, 12.77, 22.22], [0.26, 3.71, 24.69], [0.86, 4.06, 26.95], [2.6, 6.32, 25.82], [-2.17, 2.18, 7.08], [0.01, 4.37, 7.64], [0.0, 8.72, 9.6], [0.0, 8.72, 11.57], [-2.18, 2.18, 11.98], [0.0, 8.72, 14.48], [-2.18, 2.18, 14.89], [-2.18, 2.18, 16.88], [-2.18, 2.18, 18.86], [-0.0, 4.36, 19.27], [-2.18, 2.18, 21.77], [-0.14, 4.67, 22.85], [-0.8, 8.69, 24.21], [-1.15, 8.73, 27.18], [-2.65, 1.52, 26.21], [-0.36, 2.42, 43.32], [0.26, 10.28, 43.32], [-6.84, 5.67, 42.73], [-1.97, 11.4, 42.73], [2.34, 9.24, 42.26], [-0.26, 7.82, 42.26], [-4.13, 12.48, 41.7], [-2.5, 8.94, 41.69], [-0.37, 10.59, 40.73], [0.26, 2.11, 40.73], [-6.59, 4.18, 39.94], [-3.32, 10.71, 39.94], [-2.23, 2.0, 40.04], [1.04, 8.53, 40.04], [3.51, 8.66, 39.19], [-1.43, 8.41, 39.19], [-1.34, 11.08, 38.28], [-7.48, 5.98, 38.28], [0.91, 9.96, 37.77], [-1.01, 2.75, 37.77], [-3.19, 9.29, 37.12], [-3.45, 12.14, 37.12], [-0.94, 8.16, 36.59], [3.01, 8.91, 36.59], [0.75, 1.87, 35.68], [-0.86, 10.84, 35.67], [1.04, 8.53, 34.89], [-2.23, 2.0, 34.89], [-3.32, 10.71, 34.89], [-6.59, 4.18, 34.89], [-1.95, 8.66, 34.11], [4.02, 8.41, 34.13], [-0.25, 2.37, 33.2], [0.15, 10.35, 33.22], [-6.71, 5.6, 32.69], [-2.13, 11.45, 32.7], [2.23, 9.31, 32.04], [-0.18, 7.78, 31.98], [-4.25, 12.54, 31.55], [-2.5, 8.85, 31.45], [-0.31, 10.55, 30.63], [0.24, 2.18, 30.58], [-6.59, 4.18, 30.0], [-3.34, 10.73, 29.97], [-2.22, 1.99, 29.73], [1.11, 8.52, 29.74], [3.65, 8.66, 29.0], [-1.38, 8.55, 28.96], [1.82, 6.78, 43.32], [-1.92, 5.92, 43.32], [-4.66, 10.03, 42.73], [-4.15, 7.04, 42.73], [0.16, 4.88, 42.26], [-2.44, 3.46, 42.26], [-6.31, 8.12, 41.7], [-4.68, 4.59, 41.69], [-2.54, 6.24, 40.73], [2.44, 6.47, 40.73], [-4.41, 8.53, 39.94], [-5.5, 6.35, 39.94], [-0.05, 6.35, 40.04], [-1.14, 4.17, 40.04], [1.33, 4.3, 39.19], [-3.61, 4.05, 39.19], [-3.52, 6.72, 38.28], [-5.3, 10.34, 38.28], [-1.27, 5.6, 37.77], [1.16, 7.1, 37.77], [-5.37, 4.93, 37.12], [-5.62, 7.78, 37.12], [-3.12, 3.8, 36.59], [0.84, 4.55, 36.59], [2.93, 6.22, 35.68], [-3.04, 6.49, 35.67], [-1.14, 4.17, 34.89], [-0.05, 6.35, 34.89], [-5.5, 6.36, 34.89], [-4.41, 8.53, 34.89], [-4.12, 4.31, 34.14], [1.85, 4.05, 34.08], [1.92, 6.74, 33.18], [-2.02, 5.98, 33.19], [-4.56, 9.96, 32.68], [-4.29, 7.1, 32.66], [0.08, 4.94, 31.97], [-2.32, 3.42, 32.01], [-6.35, 8.21, 31.36], [-4.58, 4.53, 31.56], [-2.52, 6.25, 30.59], [2.43, 6.47, 30.57], [-4.46, 8.57, 29.17], [-5.47, 6.32, 29.92], [-0.05, 6.36, 29.66], [-1.21, 4.2, 29.71], [1.21, 4.2, 28.78], [-3.76, 4.03, 29.05]], "relaxed_positions_A": [[-2.17, 6.54, 7.08], [0.01, 8.72, 7.64], [-4.35, 4.36, 9.6], [-4.36, 4.36, 11.57], [-2.18, 6.54, 11.98], [-4.36, 4.36, 14.48], [-2.18, 6.54, 14.89], [-2.18, 6.54, 16.88], [-2.18, 6.54, 18.86], [0.0, 8.72, 19.27], [-2.18, 6.54, 21.77], [1.11, 8.73, 23.6], [-4.62, 3.95, 23.92], [-3.87, 4.19, 27.24], [-1.56, 5.74, 26.3], [-2.17, 10.9, 7.08], [-4.35, 4.37, 7.64], [-4.35, 8.72, 9.6], [-4.36, 8.72, 11.57], [-2.18, 10.89, 11.98], [-4.36, 8.72, 14.48], [-2.18, 10.89, 14.89], [-2.18, 10.89, 16.88], [-2.18, 10.89, 18.86], [-4.36, 4.36, 19.27], [-2.18, 10.89, 21.77], [-4.12, 4.61, 21.83], [-3.44, 8.65, 24.11], [-4.41, 8.81, 27.54], [-2.45, 11.3, 26.52], [-6.53, 6.54, 7.08], [-4.35, 8.72, 7.64], [-8.71, 4.36, 9.6], [-8.72, 4.36, 11.57], [-6.54, 6.54, 11.98], [-8.72, 4.36, 14.48], [-6.54, 6.54, 14.89], [-6.54, 6.54, 16.88], [-6.54, 6.54, 18.86], [-4.36, 8.72, 19.27], [-6.54, 6.54, 21.77], [-5.33, 8.6, 23.47], [0.06, 0.71, 23.99], [3.78, 8.5, 27.19], [-5.74, 6.5, 26.23], [2.18, 6.54, 7.08], [-8.71, 4.37, 7.64], [0.0, 4.36, 9.6], [0.0, 4.36, 11.57], [2.18, 6.54, 11.98], [0.0, 4.36, 14.48], [2.18, 6.54, 14.89], [2.18, 6.54, 16.88], [2.18, 6.54, 18.86], [4.36, 8.72, 19.27], [2.18, 6.54, 21.77], [-4.19, 12.64, 22.26], [0.06, 3.38, 24.15], [1.05, 4.24, 27.13], [2.4, 6.35, 25.68], [-2.17, 2.18, 7.08], [0.01, 4.37, 7.64], [0.0, 8.72, 9.6], [0.0, 8.72, 11.57], [-2.18, 2.18, 11.98], [0.0, 8.72, 14.48], [-2.18, 2.18, 14.89], [-2.18, 2.18, 16.88], [-2.18, 2.18, 18.86], [0.0, 4.36, 19.27], [-2.18, 2.18, 21.77], [-0.18, 4.86, 22.78], [-0.82, 8.7, 24.14], [-1.15, 8.64, 27.14], [-2.84, 1.56, 26.26], [-0.37, 2.47, 43.41], [0.26, 10.32, 43.41], [-6.85, 5.72, 42.82], [-1.97, 11.44, 42.82], [2.33, 9.28, 42.35], [-0.27, 7.86, 42.35], [-4.13, 12.52, 41.79], [-2.51, 8.99, 41.78], [-0.37, 10.64, 40.82], [0.26, 2.15, 40.82], [-6.59, 4.22, 40.03], [-3.33, 10.75, 40.03], [-2.24, 2.04, 40.13], [1.03, 8.57, 40.13], [3.5, 8.7, 39.28], [-1.44, 8.45, 39.28], [-1.34, 11.12, 38.37], [-7.48, 6.02, 38.37], [0.91, 10.0, 37.86], [-1.02, 2.79, 37.86], [-3.2, 9.33, 37.21], [-3.45, 12.18, 37.21], [-0.94, 8.2, 36.68], [3.01, 8.95, 36.68], [0.75, 1.91, 35.77], [-0.86, 10.89, 35.76], [1.03, 8.57, 34.98], [-2.24, 2.04, 34.98], [-3.33, 10.76, 34.98], [-6.59, 4.22, 34.98], [-1.96, 8.71, 34.16], [4.02, 8.44, 34.2], [-0.25, 2.4, 33.27], [0.14, 10.39, 33.27], [-6.69, 5.65, 32.77], [-2.14, 11.51, 32.77], [2.21, 9.34, 32.07], [-0.2, 7.81, 32.04], [-4.28, 12.57, 31.6], [-2.5, 8.93, 31.47], [-0.33, 10.6, 30.65], [0.22, 2.19, 30.65], [-6.59, 4.24, 30.13], [-3.35, 10.82, 29.98], [-2.23, 2.03, 29.78], [1.07, 8.56, 29.74], [3.61, 8.67, 28.99], [-1.42, 8.51, 28.93], [1.81, 6.82, 43.41], [-1.92, 5.97, 43.41], [-4.67, 10.07, 42.82], [-4.15, 7.09, 42.82], [0.16, 4.93, 42.35], [-2.45, 3.5, 42.35], [-6.31, 8.17, 41.79], [-4.69, 4.63, 41.78], [-2.55, 6.28, 40.82], [2.44, 6.51, 40.82], [-4.41, 8.58, 40.03], [-5.5, 6.4, 40.03], [-0.06, 6.4, 40.13], [-1.14, 4.22, 40.13], [1.33, 4.34, 39.28], [-3.62, 4.09, 39.28], [-3.52, 6.77, 38.37], [-5.3, 10.38, 38.37], [-1.27, 5.64, 37.86], [1.16, 7.15, 37.86], [-5.38, 4.97, 37.21], [-5.63, 7.82, 37.21], [-3.12, 3.84, 36.68], [0.83, 4.59, 36.68], [2.93, 6.27, 35.77], [-3.04, 6.53, 35.76], [-1.15, 4.22, 34.98], [-0.06, 6.4, 34.98], [-5.5, 6.4, 34.98], [-4.41, 8.58, 34.98], [-4.13, 4.35, 34.2], [1.85, 4.08, 34.16], [1.91, 6.78, 33.27], [-2.03, 6.0, 33.27], [-4.55, 10.01, 32.75], [-4.28, 7.15, 32.75], [0.08, 4.98, 32.05], [-2.32, 3.45, 32.08], [-6.34, 8.23, 31.47], [-4.54, 4.58, 31.62], [-2.49, 6.25, 30.65], [2.37, 6.54, 30.65], [-4.43, 8.63, 29.35], [-5.45, 6.35, 30.0], [-0.06, 6.4, 29.73], [-1.17, 4.22, 29.76], [1.3, 4.29, 28.93], [-3.73, 4.11, 29.04]], "largest_force_eV_per_A": 0.074}, "notes_on_the_results": {"warnings": ["The slab of Cs₂HgO₂ carries a field, by which its levels are put 0.27 eV lower at the interface than in its middle. The values are less sure for that.", "The joined cell has rearranged, moving an atom of O in Cs₂HgO₂ by 1.8 Å, and another search could end elsewhere.", "The crystals have begun to react or mix, and the values include that. These atoms have lost at least half of their shortest bonds to their own crystal, and are bonded to the other: 5 O of Cs₂HgO₂ (from Hg to Nb)."]}, "run_times": ["structure search with the learned potential PET-MAD and D3 (171 atoms): 612 s on 16 vCPUs (AMD EPYC).", "r²SCAN+rVV10 potentials and edges of a bulk crystal in our DFT code (5 atoms): 7 s on 16 vCPUs (AMD EPYC).", "HSE06 band edges of a bulk crystal in our DFT code (5 atoms): 11 s on 16 vCPUs (AMD EPYC).", "r²SCAN+rVV10 relaxation of a slab in our DFT code, 2 runs (171 atoms): 1,985 to 1,997 s each on 16 vCPUs (AMD EPYC).", "r²SCAN+rVV10 single point of a slab in our DFT code (171 atoms): 2,442 s on 60 vCPUs (AMD EPYC).", "r²SCAN+rVV10 relaxation of a slab in our DFT code, 3 runs (75 to 96 atoms): 84 to 171 s each on 16 vCPUs (AMD EPYC, Intel Xeon).", "r²SCAN+rVV10 single point of a slab in our DFT code, 3 runs (75 to 96 atoms): 94 to 111 s each on 16 vCPUs (AMD EPYC).", "r²SCAN+rVV10 single point of a slab in our DFT code (171 atoms): 313 s on 60 vCPUs (AMD EPYC)."]}